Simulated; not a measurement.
{"formula": "Fr4Pa3Si4O17", "space_group": "C2/m", "property": "Bader charges", "method": {"name": "r²SCAN, with Bader's analysis of the density", "program": "our DFT code", "known_error": "In our tests on over 100 crystals, our DFT code's and VASP's mean charges of an element differed by 0.01 e in the median, and by about 0.3 e at most, in perchlorates, where our DFT code's match a calculation with all the electrons."}, "notes": ["Sites are numbered by element in the order of the structure's list, and are given only where an element's atoms differ by 0.05 e or more.", "A Bader charge is not an oxidation state: in a salt it's usually smaller, and in an alloy it also counts how the atoms share the space.", "Our own script averages the atoms' charges, and gives any maximum of the density on a bond between two like atoms of a non-metal or metalloid to those atoms.", "Electrons between the atoms, as in an electride, count as an atom's unless the density has a maximum there.", "The values leave out spin–orbit coupling.", "The remaining notes are on the crystal's structure and ground state.", "Nearly all the compounds of Fr from which the hull is built are copies of like elements' compounds, so a missing competing phase is likelier than usual.", "Few compounds of Pa have been made, so a missing competing phase is likelier than usual.", "A partly filled 5f shell has several states in r²SCAN, and a calculation can end in one that is up to 0.1 eV per atom above the lowest, with another gap and another ranking of the magnetic orders.", "r²SCAN can give a metal moments that are too large, or that the real one lacks, and can choose the wrong order."], "caution": "The crystal's structure or ground state is in some doubt; see the notes after the results.", "structure": {"cell": {"a": 11.748, "b": 7.619, "c": 12.058, "beta": 107.29}, "sites": [["Fr", "4i", 0.3198, 0, 0.482], ["Fr", "4i", 0.3513, 0, 0.0797], ["Pa", "2a", 0, 0, 0], ["Pa", "4i", 0.051, 0, 0.6872], ["Si", "8j", 0.1594, 0.2949, 0.2326], ["O", "2c", 0, 0, 0.5], ["O", "4i", 0.0931, 0, 0.877], ["O", "4i", 0.386, 0, 0.7857], ["O", "8j", 0.0899, 0.2021, 0.3155], ["O", "8j", 0.1222, 0.204, 0.1049], ["O", "8j", 0.1972, 0.2031, 0.7055]], "relaxed_in": "r²SCAN", "starting_structure": "a guess, made by putting other elements into another crystal's structure, with its cell estimated from like compounds, by learned potentials and a fit to DFT's volumes"}, "values": {"mean_charges_e": {"Fr": 0.9, "Pa": 2.96, "Si": 3.31, "O": -1.51}, "charges_of_unlike_sites_e": {"Pa1": 3.03, "Pa2": 2.93, "O1": -1.27, "O2": -1.23, "O3": -1.71, "O4": -1.55, "O5": -1.54, "O6": -1.56}, "mean_basin_volumes_Å3": {"Fr": 39.6, "Pa": 16.7, "Si": 2.8, "O": 17.2}}, "ground_state": {"method": "r²SCAN", "program": "our DFT code", "energy_above_hull_meV_per_atom": 0, "magnetic_order": "ferromagnetic", "kind_of_order_is_decided_in_this_method": false}, "notes_on_the_results": {"notes": ["The remaining notes are on the crystal's structure and ground state.", "The ground state's moments on protactinium are the spins alone, without the orbital moments that spin–orbit coupling brings. The real moments on protactinium, and their order, may be quite different, or they may vanish.", "The magnetic order is undecided, since the lowest states are too close to rank with confidence.", "The ground state's Fermi level lies less than 0.1 eV above a gap of about 3.4 eV, with 1 electron between them for every 28 atoms, and about 0.3 eV below a gap of about 0.3 eV, with 3 holes between them for every 28 atoms. A functional without exact exchange, or a high symmetry, can spread out a carrier that the real crystal traps. r²SCAN puts the filled 5f levels of protactinium too high and the empty ones too low, which can close a gap, and then makes its magnetic order unreliable. Such salts are usually insulators, so the real crystal may well have a gap."]}, "run_times": {"this_property": ["Our DFT code, r²SCAN single point with Bader charges (28 atoms, 240 k-points, spin-polarised): 4.2 min on 16 vCPUs (Intel Xeon)."]}}